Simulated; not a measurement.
{"formula": "Fr2KGdBr6", "space_group": "Fm-3m", "property": "effective masses", "method": {"name": "r²SCAN+rVV10 without spin–orbit coupling or phonons, as the bare bands' conductivity masses, averaged over each edge's carriers at 300 K", "program": "The DFT code and BoltzTraP2 26.3.1", "known_error": "We have no test on magnets or on bands as narrow as its electrons', whose masses depend strongly on the functional, and whose real carriers often hop as small polarons."}, "notes": ["The distance to the next band is the least at one k-point, among the states within 0.1 eV of the edge.", "A density-of-states mass is that of one band with both spins which would hold as many carriers.", "Spin–orbit coupling on its heavy atoms can change the masses markedly.", "Spin–orbit coupling splits a degenerate valence top, and in our tests on nine cubic crystals made the holes' density-of-states mass 1.8 times lighter.", "The moments are held in their order, which a real crystal may have lost at 300 K. Another order, even of nearly the same energy, can halve or double a heavy mass.", "Values are capped at 50 mₑ. A heavier mass is only rough, and the interpolation's noise can make it far too light.", "The remaining notes are on the crystal's structure and ground state.", "Nearly all the compounds of Fr from which the hull is built are copies of like elements' compounds, so a missing competing phase is likelier than usual.", "The gap of a halide in r²SCAN+rVV10 is typically 25 to 35% too narrow, by our tests.", "With spin–orbit coupling a gap in r²SCAN+rVV10 is usually too narrow, so it needn't be nearer the real one than the gap without.", "r²SCAN+rVV10 can choose the wrong magnetic order, or give one to a crystal that really has none."], "caution": "Some of these results are doubtful; see the notes after them.", "structure": {"cell": {"a": 11.715}, "sites": [["Fr", "8c", 0.25, 0.25, 0.25], ["K", "4a", 0, 0, 0], ["Gd", "4b", 0.5, 0.5, 0.5], ["Br", "24e", 0.2615, 0, 0]], "relaxed_in": "r²SCAN+rVV10", "starting_structure": "a guess, made by putting other elements into another crystal's structure, with its cell estimated from like compounds, by learned potentials and a fit to DFT's volumes"}, "values": {"electron_mass_mₑ": "over 50", "electron_density_of_states_mass_mₑ": 24, "effective_density_of_conduction_states_at_300_K_per_cm3": 2.9e+21, "conduction_bottom_at": "Γ", "distance_to_the_next_conduction_band_of_its_spin_eV": 0.05, "distance_to_the_conduction_bottom_of_the_other_spin_eV": 0.92, "hole_mass_mₑ": 2.4, "hole_density_of_states_mass_mₑ": 8.2, "effective_density_of_valence_states_at_300_K_per_cm3": 5.9e+20, "valence_top_at": "Γ", "distance_to_the_next_valence_band_of_its_spin_eV": 0.0, "distance_to_the_valence_top_of_the_other_spin_eV": 0.0}, "ground_state": {"method": "r²SCAN+rVV10", "program": "dft", "energy_above_hull_meV_per_atom": 9, "magnetic_order": "ferromagnetic", "kind_of_order_is_decided_in_this_method": false}, "notes_on_the_results": {"notes": ["Electrons, whose edge lies at Γ: 2100 mₑ in all directions. Their density-of-states mass, that of one band with both spins which would hold as many carriers as all their valleys do, is 23.5 mₑ. At the edge's own wavevector, the next band of its spin lies 0.07 eV higher. Among the states within 0.1 eV of the edge, that vertical distance falls to about 0.05 eV. The other spin's edge lies about 0.92 eV higher.", "Three bands of one spin meet at the valence top, to within 5 meV.", "HSE06 puts the conduction bottom in the other spin, so the electrons' masses may differ from these.", "The conduction bottom is probably gadolinium's empty 4f level, as it chiefly was in 161 of the 162 similar crystals with such heavy electrons whose edges we analysed. The electrons' masses then depend strongly on where that level falls, and in one repeat a second code's was nearly three times as heavy.", "The remaining notes are on the crystal's structure and ground state.", "The magnetic order is undecided, since the lowest states are too close to rank with confidence. The spins lie 8.3 Å or more apart and hardly couple, so they would be paramagnetic at all but the lowest temperatures."]}, "run_times": {"this_property": ["r²SCAN+rVV10 single point with band energies, 6 runs (10 atoms, 128 k-points, spin-polarised): from 31 s (bands at 10 k-points) to 1.9 min (bands at 320 k-points) on 16 vCPUs (Intel Xeon), summing to 6.5 min.", "r²SCAN+rVV10 single point with band energies (10 atoms, 128 k-points, bands at 1 k-point, spin-polarised): 1.8 min on 4 vCPUs (Intel Xeon).", "BoltzTraP2, band interpolation and Boltzmann transport (10 atoms, 20 bands, 198 irreducible k-points): 15 s on 4 vCPUs (Intel Xeon).", "Together these used 1.9 vCPU-hours."]}}